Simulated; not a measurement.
{"series": "Thermal ALD on Co(0001) with NH3 and then H2", "what_changes": "the metal's precursor", "about": "These values are gathered from the members' own records, and the series may have further members that aren't given here. A pair of members is compared in the methods that have both. The methods disagree on it if two put it in opposite orders, each by more than any stated margin, and it's otherwise too close to tell if one is within that margin. Signs are counted likewise. A percentage is null where the mean size is within the margin. Agreement between methods doesn't show that they're right.", "quantities": [{"quantity": "the lowest temperature at which the film grows, limited or not, in K", "methods_and_checks": ["Our own mean-field simulations of thermal ALD on one face of the film, every 25 °C from 50 to 650 °C, with rate constants from plane-wave DFT: rev-vdW-DF2's structures and vibrations, and each functional's single points. Doses are 10 Pa of the precursor for 2 s and 100 Pa of each co-reactant for 10 s. optB88-vdW is close kin to rev-vdW-DF2, and RPBE has no dispersion, which can give a molecule a false barrier to landing. The model has only the film's own surface and buries free carbon only where a quantity says so, so it can miss the decomposition that ends a real window. It assumes that by-products never return, so that an uphill cycle can run, that a dose of Si or B limits itself, and that just one layer of a compound film can react in a cycle, and mixes freely. It also assumes that H and a co-reactant's own species don't crowd the precursor's, though in DFT's layers they do. Many windows rest on that, so a note gives rev-vdW-DF2's value with shared crowding where it differs. Each cycle has its own list of steps, whose choice can change a carbon-bearing precursor's growth hundreds of times, and decide whether there is any. A full layer can jam, since a step's products need their whole size in it, which can give a false lack of growth. Growth can be very sensitive to those sizes: making one residue 7% smaller cut one cycle's a hundredfold, and giving fragments that differ only in H their own sizes, in place of one, moved some onsets by over 200 K, in several functionals alike. Growth counts as the film's where it's near its composition, the precursor doesn't go on depositing with its residues, and no one foreign solid stays favoured, with over one atom a nm² of its foreign elements on the face, through all the doses (in unlimited growth, the precursor's) of the last cycle, or of most of the last ones where they swing. One usually is after some dose, so a real film may be impure. Growth doesn't count as self-limited where a longer dose of the precursor, or of a co-reactant with Al or Zn, was found to raise the deposit steeply, to several layers. All four functionals put every checked deposition from a halide, a carbonyl or RuO4 too far uphill, by about half of its enthalpy's mean size, so a lack of growth, or etching, may be false even where they agree. This model missed our pass mark against published processes (70% of each outcome right, and temperatures within 50 K, better than guessing their median and 75% in order). So did an earlier version, whose cases guided its changes. It ran at its own doses, on flat faces, and is fitted to no case, but wasn't built blind to any. Growth counted, self-limited or not, at any temperature that the paper tried, unless one foreign solid stayed favoured. The figures are rev-vdW-DF2's. Its new cases are too few for a pass. Of 6 processes that grew the metal, it grew it in 3, but all of those are just old cases with one more dose. In 6 that grew an oxide or a nitride, it grew no metal, but nothing else either. For 7 precursors, its temperatures of decomposition were a mean 219 K from the published ones (42% of the absolute temperature; +162 K with its sign), or 120 K (23%; +40 K) if their carbon can become graphite, against 85 K for guessing their median. Many of the published ones are only upper bounds, and one is disputed. On the old cases, which are no test of the changes, it grew the metal in 19 of the 24 that did (RPBE in 4, and rev-vdW-DF2 in 2 if every adsorbate crowds every other), and wrongly in 3 of the 11 that didn't. It was off by 78 K (16%; +58 K) in 18 lowest reported temperatures of growth, against 47 K for guessing, and by 267 K (50%; +255 K) in 8 of decomposition, or 126 K (24%; +37 K) with graphite, against 86 K. Temperatures outside 50 to 650 °C count as those ends, and without graphite 9 of the 15 precursors didn't decompose below 650 °C. Most of the processes that grew the metal burn the ligands of Ru, Rh or Ir, and none confirms the model's growth from a chloride, or of a silicide or an aluminide. The model also missed our pass mark on published processes for Co, Cu, Ni, Pt, W and four nitrides, with no silicide or aluminide among them. They were listed beforehand, but the model was then changed after runs on closely related cycles, and a few weren't calculated. In rev-vdW-DF2 it grew the metal in 13 of 15 that did (7 if every adsorbate crowds every other, and 4 in RPBE), though two of those were only a Cu precursor's own decomposition. The count stayed at 13 until more of nitrogen's steps were added, which made it 14, but that came after these results had been seen, so the gain is no test. It grew the metal in just 2 of 12 more that had been set aside as poorer tests. It grew a conducting nitride in 2 of 10 that did, and only from 450 °C. Of 28 that gave an oxide, another nitride or nothing, it wrongly grew the conductor in 11 (4 with that crowding), and nothing in 14. With O₂ or O₃ as the only co-reactant, all 12 processes of Co, Cu, Ni and W really gave oxides, but it gave the metal in 7. It was off by a mean 122 K (23% of the absolute temperature; +89 K with its sign) in 11 lowest reported temperatures of growth, most of all on the nitrides, against 79 K for guessing their median. In 11 temperatures of decomposition, many only bounds and none on Cu or Ni, it was off by 264 K (51%; +264 K), or 135 K (26%; +84 K) with graphite, against 66 K. Those figures count as 650 °C the 2 that didn't grow below that, and the 7 that didn't decompose (1 with graphite)."], "members": [{"member": "Co(CH2CHCH2)(CO)3", "note": "None up to 923 K in r²SCAN+rVV10. With shared crowding, 448 K. The cycles already deposit from 373 K in rev-vdW-DF2 (solid C), 348 K in r²SCAN+rVV10 (solid C), 373 K in optB88-vdW (solid C) and 448 K in RPBE (solid C), and only the favouring of that solid keeps this from counting. How much of it would form wasn't calculated. At 350 °C rev-vdW-DF2 favours solid C after Co(CH2CHCH2)(CO)3, by 1.08 eV an atom; and C after NH3, by 0.50 eV an atom. The model keeps such atoms on top, for another dose to remove, so a real film may be less pure, or that solid. With no Hubbard U, rev-vdW-DF2 forms CoO from its elements with a static energy of -1.58 eV, 32% less in size than r²SCAN+rVV10's -2.33, so it may miss an oxide. The precursor's carbon has no sink in the model's main runs, so any that stays shuts the face, and limits the growth by assumption. A lack of deposition by the precursor alone, or a window's upper end, is therefore no sign that it's stable. In the other limit, if its carbon can also become graphite with no barrier, which may be too easy, the precursor alone first goes on depositing at 100 °C in rev-vdW-DF2. Only bare C atoms and chains become graphite, so any other fragments can jam the face, and delay that by over 100 K. Near or below the simulated amounts of C*, DFT's layers rebuild the face or react, so their saturation is unsure, and a real face may go on reacting.", "rev-vdW-DF2": 573.0, "optB88-vdW": 523.0, "RPBE": 523.0}, {"member": "Co(CO)3(NO)", "note": "None up to 923 K in optB88-vdW. In optB88-vdW it may lie at a temperature above 673 K whose equations couldn't be integrated. With shared crowding, 523 K. How much of it would form wasn't calculated. At 200 °C rev-vdW-DF2 favours solid CoN (which is unstable to its elements at 300 °C, and so stands for an impure film) after Co(CO)3(NO), by 0.12 eV an atom; and CoN (which is unstable to its elements at 300 °C, and so stands for an impure film) after NH3, by 0.12 eV an atom. The model keeps such atoms on top, for another dose to remove, so a real film may be less pure, or that solid. With no Hubbard U, rev-vdW-DF2 forms CoO from its elements with a static energy of -1.58 eV, 32% less in size than r²SCAN+rVV10's -2.33, so it may miss an oxide. The precursor's carbon has no sink in the model's main runs, so any that stays shuts the face, and limits the growth by assumption. A lack of deposition by the precursor alone, or a window's upper end, is therefore no sign that it's stable. In the other limit, if its carbon can also become graphite with no barrier, which may be too easy, the precursor alone first goes on depositing at 225 °C in rev-vdW-DF2. Only bare C atoms and chains become graphite, so any other fragments can jam the face, and delay that by over 100 K. Growth counts as self-limited at 250 to 325 °C in RPBE, but may not be saturated, since at up to 100 K less the deposit rises steeply with a longer dose.", "r²SCAN+rVV10": 373.0, "RPBE": 423.0}, {"member": "Co(EtCp)2", "note": "None up to 923 K in RPBE. With shared crowding, 598 K. How much of it would form wasn't calculated. At 350 °C rev-vdW-DF2 favours solid C after Co(EtCp)2, by 0.90 eV an atom; and C after NH3, by 0.58 eV an atom. The model keeps such atoms on top, for another dose to remove, so a real film may be less pure, or that solid. The precursor's carbon has no sink in the model's main runs, so any that stays shuts the face, and limits the growth by assumption. A lack of deposition by the precursor alone, or a window's upper end, is therefore no sign that it's stable. In the other limit, if its carbon can also become graphite with no barrier, which may be too easy, the precursor alone first goes on depositing at 200 °C in rev-vdW-DF2. Only bare C atoms and chains become graphite, so any other fragments can jam the face, and delay that by over 100 K. Near or below the simulated amounts of C*, DFT's layers rebuild the face or react, so their saturation is unsure, and a real face may go on reacting.", "rev-vdW-DF2": 573.0, "r²SCAN+rVV10": 648.0, "optB88-vdW": 548.0}, {"member": "Co(Me-amd)2", "note": "None up to 923 K in RPBE. With shared crowding, 573 K. The cycles already deposit from 498 K in rev-vdW-DF2 (solid C), and only the favouring of that solid keeps this from counting. How much of it would form wasn't calculated. At 350 °C rev-vdW-DF2 favours solid C after Co(Me-amd)2, by 0.81 eV an atom. The model keeps such atoms on top, for another dose to remove, so a real film may be less pure, or that solid. The precursor's carbon has no sink in the model's main runs, so any that stays shuts the face, and limits the growth by assumption. A lack of deposition by the precursor alone, or a window's upper end, is therefore no sign that it's stable. In the other limit, if its carbon can also become graphite with no barrier, which may be too easy, the precursor alone first goes on depositing at 250 °C in rev-vdW-DF2. Only bare C atoms and chains become graphite, so any other fragments can jam the face, and delay that by over 100 K. Each functional takes free Co(Me-amd)2 at its own lowest spin, with 1 unpaired electron in rev-vdW-DF2, but 3 in r²SCAN+rVV10. On the face they all began from rev-vdW-DF2's spin, so one that favours another may bind it too weakly, by up to several tenths of an eV. Near or below the simulated amounts of C*, DFT's layers rebuild the face or react, so their saturation is unsure, and a real face may go on reacting.", "rev-vdW-DF2": 548.0, "r²SCAN+rVV10": 548.0, "optB88-vdW": 523.0}, {"member": "Co(acac)2", "note": "None up to 923 K in RPBE. With shared crowding, 498 K. The cycles already deposit from 423 K in rev-vdW-DF2 (solid C), 448 K in r²SCAN+rVV10 (solid C) and 423 K in optB88-vdW (solid C), and only the favouring of that solid keeps this from counting. How much of it would form wasn't calculated. At 350 °C rev-vdW-DF2 favours solid C after Co(acac)2, by 0.82 eV an atom; and C after NH3, by 0.48 eV an atom. The model keeps such atoms on top, for another dose to remove, so a real film may be less pure, or that solid. With no Hubbard U, rev-vdW-DF2 forms CoO from its elements with a static energy of -1.58 eV, 32% less in size than r²SCAN+rVV10's -2.33, so it may miss an oxide. The precursor's carbon has no sink in the model's main runs, so any that stays shuts the face, and limits the growth by assumption. A lack of deposition by the precursor alone, or a window's upper end, is therefore no sign that it's stable. Only bare C atoms and chains become graphite, so any other fragments can jam the face, and delay that by over 100 K. Each functional takes free Co(acac)2 at its own lowest spin, with 1 unpaired electron in rev-vdW-DF2, but 3 in r²SCAN+rVV10. On the face they all began from rev-vdW-DF2's spin, so one that favours another may bind it too weakly, by up to several tenths of an eV. Near or below the simulated amounts of C*, DFT's layers rebuild the face or react, so their saturation is unsure, and a real face may go on reacting.", "rev-vdW-DF2": 573.0, "r²SCAN+rVV10": 598.0, "optB88-vdW": 523.0}, {"member": "Co(acac)3", "note": "None up to 923 K in RPBE. With shared crowding, 598 K. The cycles already deposit from 448 K in rev-vdW-DF2 (solid C), 448 K in r²SCAN+rVV10 (solid C) and 423 K in optB88-vdW (solid C), and only the favouring of that solid keeps this from counting. How much of it would form wasn't calculated. At 350 °C rev-vdW-DF2 favours solid C after Co(acac)3, by 0.74 eV an atom; and C after NH3, by 0.40 eV an atom. The model keeps such atoms on top, for another dose to remove, so a real film may be less pure, or that solid. With no Hubbard U, rev-vdW-DF2 forms CoO from its elements with a static energy of -1.58 eV, 32% less in size than r²SCAN+rVV10's -2.33, so it may miss an oxide. As the precursor lands, a ligand already lets go of much of its hold on the metal, so its binding includes that, and its first barriers aren't those of the whole molecule. Whether a search finds such a form is partly chance, and can make similar precursors' binding differ by over 2 eV. The precursor's carbon has no sink in the model's main runs, so any that stays shuts the face, and limits the growth by assumption. A lack of deposition by the precursor alone, or a window's upper end, is therefore no sign that it's stable. Only bare C atoms and chains become graphite, so any other fragments can jam the face, and delay that by over 100 K. Near or below the simulated amounts of C*, DFT's layers rebuild the face or react, so their saturation is unsure, and a real face may go on reacting.", "rev-vdW-DF2": 573.0, "r²SCAN+rVV10": 598.0, "optB88-vdW": 523.0}, {"member": "Co(iPr-amd)2", "note": "None up to 923 K in RPBE. With shared crowding, 623 K. The cycles already deposit from 448 K in rev-vdW-DF2 (solid C), 398 K in r²SCAN+rVV10 (solid C) and 398 K in optB88-vdW (solid C), and only the favouring of that solid keeps this from counting. How much of it would form wasn't calculated. At 350 °C rev-vdW-DF2 favours solid C after Co(iPr-amd)2, by 0.72 eV an atom. The model keeps such atoms on top, for another dose to remove, so a real film may be less pure, or that solid. As the precursor lands, a ligand already lets go of much of its hold on the metal, so its binding includes that, and its first barriers aren't those of the whole molecule. Whether a search finds such a form is partly chance, and can make similar precursors' binding differ by over 2 eV. The precursor's carbon has no sink in the model's main runs, so any that stays shuts the face, and limits the growth by assumption. A lack of deposition by the precursor alone, or a window's upper end, is therefore no sign that it's stable. In the other limit, if its carbon can also become graphite with no barrier, which may be too easy, the precursor alone first goes on depositing at 375 °C in rev-vdW-DF2. Only bare C atoms and chains become graphite, so any other fragments can jam the face, and delay that by over 100 K. Each functional takes free Co(iPr-amd)2 at its own lowest spin, with 1 unpaired electron in rev-vdW-DF2, but 3 in r²SCAN+rVV10 and 3 in RPBE. On the face they all began from rev-vdW-DF2's spin, so one that favours another may bind it too weakly, by up to several tenths of an eV. Near or below the simulated amounts of C*, DFT's layers rebuild the face or react, so their saturation is unsure, and a real face may go on reacting.", "rev-vdW-DF2": 548.0, "r²SCAN+rVV10": 548.0, "optB88-vdW": 523.0}, {"member": "Co(tmeda)Cl2", "note": "With shared crowding, 648 K. The precursor's carbon has no sink in the model's main runs, so any that stays shuts the face, and limits the growth by assumption. A lack of deposition by the precursor alone, or a window's upper end, is therefore no sign that it's stable. In the other limit, if its carbon can also become graphite with no barrier, which may be too easy, the precursor alone still stops up to 650 °C in rev-vdW-DF2. Other residues, or fragments that don't reach bare C, can still shut the face, so that is no sign of stability either.", "rev-vdW-DF2": 598.0, "r²SCAN+rVV10": 673.0, "optB88-vdW": 598.0, "RPBE": 673.0}, {"member": "Co2(CO)8", "note": "Perhaps lower in rev-vdW-DF2, r²SCAN+rVV10, optB88-vdW and RPBE. With no Hubbard U, rev-vdW-DF2 forms CoO from its elements with a static energy of -1.58 eV, 32% less in size than r²SCAN+rVV10's -2.33, so it may miss an oxide. The precursor's carbon has no sink in the model's main runs, so any that stays shuts the face, and limits the growth by assumption. A lack of deposition by the precursor alone, or a window's upper end, is therefore no sign that it's stable. In the other limit, if its carbon can also become graphite with no barrier, which may be too easy, the precursor alone first goes on depositing at 50 °C in rev-vdW-DF2. Only bare C atoms and chains become graphite, so any other fragments can jam the face, and delay that by over 100 K.", "rev-vdW-DF2": 323.0, "r²SCAN+rVV10": 323.0, "optB88-vdW": 323.0, "RPBE": 323.0}, {"member": "CoCl2", "note": "With shared crowding, 523 K. At 250 °C rev-vdW-DF2 favours solid CoCl2 after CoCl2, by 0.04 eV an atom; and CoN (which is unstable to its elements at 300 °C, and so stands for an impure film) after NH3, by 0.04 eV an atom. The model keeps such atoms on top, for another dose to remove, so a real film may be less pure, or that solid. For this halide the functionals may err downhill. rev-vdW-DF2's enthalpy of 1/2 [CoCl2]2(g) → Co(s) + Cl2(g) at 25 °C is 0.99 eV, 40% under ωB97M-V's 1.66 (which uses the metal's measured sublimation), and optB88-vdW's is near it. So their growth, above all by the precursor alone, may be false or begin too cold. In rev-vdW-DF2 CoCl2's dose is over 10,000 times its vapour pressure at 50 to 225 °C, so it would probably just condense there. The model doesn't let it, so any growth there may be false.", "rev-vdW-DF2": 448.0, "r²SCAN+rVV10": 648.0, "optB88-vdW": 448.0, "RPBE": 648.0}, {"member": "CoCp(CO)2", "note": "With shared crowding, 573 K. The cycles already deposit from 373 K in rev-vdW-DF2 (solid C), 348 K in r²SCAN+rVV10 (solid C) and 548 K in RPBE (solid C), and only the favouring of that solid keeps this from counting. How much of it would form wasn't calculated. At 375 °C rev-vdW-DF2 favours solid C after CoCp(CO)2, by 1.16 eV an atom; and C after NH3, by 0.31 eV an atom. The model keeps such atoms on top, for another dose to remove, so a real film may be less pure, or that solid. With no Hubbard U, rev-vdW-DF2 forms CoO from its elements with a static energy of -1.58 eV, 32% less in size than r²SCAN+rVV10's -2.33, so it may miss an oxide. The precursor's carbon has no sink in the model's main runs, so any that stays shuts the face, and limits the growth by assumption. A lack of deposition by the precursor alone, or a window's upper end, is therefore no sign that it's stable. In the other limit, if its carbon can also become graphite with no barrier, which may be too easy, the precursor alone first goes on depositing at 225 °C in rev-vdW-DF2. Only bare C atoms and chains become graphite, so any other fragments can jam the face, and delay that by over 100 K. At 300 °C in optB88-vdW the cycles don't settle, but swing, and their mean is given. Such swings need the model's uniform layer, and may not be real. Near or below the simulated amounts of C*, DFT's layers rebuild the face or react, so their saturation is unsure, and a real face may go on reacting.", "rev-vdW-DF2": 598.0, "r²SCAN+rVV10": 423.0, "optB88-vdW": 348.0, "RPBE": 673.0}, {"member": "CoCp2", "note": "None up to 923 K in RPBE. With shared crowding, 573 K. How much of it would form wasn't calculated. At 375 °C rev-vdW-DF2 favours solid C after CoCp2, by 1.12 eV an atom; and C after NH3, by 0.12 eV an atom. The model keeps such atoms on top, for another dose to remove, so a real film may be less pure, or that solid. The precursor's carbon has no sink in the model's main runs, so any that stays shuts the face, and limits the growth by assumption. A lack of deposition by the precursor alone, or a window's upper end, is therefore no sign that it's stable. In the other limit, if its carbon can also become graphite with no barrier, which may be too easy, the precursor alone first goes on depositing at 200 °C in rev-vdW-DF2. Only bare C atoms and chains become graphite, so any other fragments can jam the face, and delay that by over 100 K. Near or below the simulated amounts of C*, DFT's layers rebuild the face or react, so their saturation is unsure, and a real face may go on reacting.", "rev-vdW-DF2": 598.0, "r²SCAN+rVV10": 423.0, "optB88-vdW": 623.0}, {"member": "CoH(PF3)4", "note": "None up to 923 K in rev-vdW-DF2, r²SCAN+rVV10, optB88-vdW and RPBE. With shared crowding, 323 K. The cycles already deposit from 348 K in rev-vdW-DF2 (solid Co2P), 423 K in r²SCAN+rVV10 (solid Co2P) and 348 K in optB88-vdW (solid Co2P), and only the favouring of that solid keeps this from counting. How much of it would form wasn't calculated. Growth counts as self-limited at 500 to 575 °C in rev-vdW-DF2, though it's unlimited at a lower temperature. Only thresholds tell the two apart, so it may still rise in step with the dose. At 50 °C in optB88-vdW, where no growth is given, Co starts to deposit within 200 more cycles, though perhaps not as the pure film. A functional was run so long at one temperature at most, so growth may start late at others too."}]}, {"quantity": "the lowest temperature at which the precursor by itself goes on depositing its metal, or a carbide, nitride, oxide or phosphide of it, in K", "methods_and_checks": ["Our own mean-field simulations of thermal ALD on one face of the film, every 25 °C from 50 to 650 °C, with rate constants from plane-wave DFT: rev-vdW-DF2's structures and vibrations, and each functional's single points. Doses are 10 Pa of the precursor for 2 s and 100 Pa of each co-reactant for 10 s. optB88-vdW is close kin to rev-vdW-DF2, and RPBE has no dispersion, which can give a molecule a false barrier to landing. The model has only the film's own surface and buries free carbon only where a quantity says so, so it can miss the decomposition that ends a real window. It assumes that by-products never return, so that an uphill cycle can run, that a dose of Si or B limits itself, and that just one layer of a compound film can react in a cycle, and mixes freely. It also assumes that H and a co-reactant's own species don't crowd the precursor's, though in DFT's layers they do. Many windows rest on that, so a note gives rev-vdW-DF2's value with shared crowding where it differs. Each cycle has its own list of steps, whose choice can change a carbon-bearing precursor's growth hundreds of times, and decide whether there is any. A full layer can jam, since a step's products need their whole size in it, which can give a false lack of growth. Growth can be very sensitive to those sizes: making one residue 7% smaller cut one cycle's a hundredfold, and giving fragments that differ only in H their own sizes, in place of one, moved some onsets by over 200 K, in several functionals alike. Growth counts as the film's where it's near its composition, the precursor doesn't go on depositing with its residues, and no one foreign solid stays favoured, with over one atom a nm² of its foreign elements on the face, through all the doses (in unlimited growth, the precursor's) of the last cycle, or of most of the last ones where they swing. One usually is after some dose, so a real film may be impure. Growth doesn't count as self-limited where a longer dose of the precursor, or of a co-reactant with Al or Zn, was found to raise the deposit steeply, to several layers. All four functionals put every checked deposition from a halide, a carbonyl or RuO4 too far uphill, by about half of its enthalpy's mean size, so a lack of growth, or etching, may be false even where they agree. This model missed our pass mark against published processes (70% of each outcome right, and temperatures within 50 K, better than guessing their median and 75% in order). So did an earlier version, whose cases guided its changes. It ran at its own doses, on flat faces, and is fitted to no case, but wasn't built blind to any. Growth counted, self-limited or not, at any temperature that the paper tried, unless one foreign solid stayed favoured. The figures are rev-vdW-DF2's. Its new cases are too few for a pass. Of 6 processes that grew the metal, it grew it in 3, but all of those are just old cases with one more dose. In 6 that grew an oxide or a nitride, it grew no metal, but nothing else either. For 7 precursors, its temperatures of decomposition were a mean 219 K from the published ones (42% of the absolute temperature; +162 K with its sign), or 120 K (23%; +40 K) if their carbon can become graphite, against 85 K for guessing their median. Many of the published ones are only upper bounds, and one is disputed. On the old cases, which are no test of the changes, it grew the metal in 19 of the 24 that did (RPBE in 4, and rev-vdW-DF2 in 2 if every adsorbate crowds every other), and wrongly in 3 of the 11 that didn't. It was off by 78 K (16%; +58 K) in 18 lowest reported temperatures of growth, against 47 K for guessing, and by 267 K (50%; +255 K) in 8 of decomposition, or 126 K (24%; +37 K) with graphite, against 86 K. Temperatures outside 50 to 650 °C count as those ends, and without graphite 9 of the 15 precursors didn't decompose below 650 °C. Most of the processes that grew the metal burn the ligands of Ru, Rh or Ir, and none confirms the model's growth from a chloride, or of a silicide or an aluminide. The model also missed our pass mark on published processes for Co, Cu, Ni, Pt, W and four nitrides, with no silicide or aluminide among them. They were listed beforehand, but the model was then changed after runs on closely related cycles, and a few weren't calculated. In rev-vdW-DF2 it grew the metal in 13 of 15 that did (7 if every adsorbate crowds every other, and 4 in RPBE), though two of those were only a Cu precursor's own decomposition. The count stayed at 13 until more of nitrogen's steps were added, which made it 14, but that came after these results had been seen, so the gain is no test. It grew the metal in just 2 of 12 more that had been set aside as poorer tests. It grew a conducting nitride in 2 of 10 that did, and only from 450 °C. Of 28 that gave an oxide, another nitride or nothing, it wrongly grew the conductor in 11 (4 with that crowding), and nothing in 14. With O₂ or O₃ as the only co-reactant, all 12 processes of Co, Cu, Ni and W really gave oxides, but it gave the metal in 7. It was off by a mean 122 K (23% of the absolute temperature; +89 K with its sign) in 11 lowest reported temperatures of growth, most of all on the nitrides, against 79 K for guessing their median. In 11 temperatures of decomposition, many only bounds and none on Cu or Ni, it was off by 264 K (51%; +264 K), or 135 K (26%; +84 K) with graphite, against 66 K. Those figures count as 650 °C the 2 that didn't grow below that, and the 7 that didn't decompose (1 with graphite)."], "members": [{"member": "Co(CH2CHCH2)(CO)3", "note": "No temperature can be given in rev-vdW-DF2, optB88-vdW and RPBE. With shared crowding, 748 K. With no Hubbard U, rev-vdW-DF2 forms CoO from its elements with a static energy of -1.58 eV, 32% less in size than r²SCAN+rVV10's -2.33, so it may miss an oxide. The precursor's carbon has no sink in the model's main runs, so any that stays shuts the face, and limits the growth by assumption. A lack of deposition by the precursor alone, or a window's upper end, is therefore no sign that it's stable. In the other limit, if its carbon can also become graphite with no barrier, which may be too easy, the precursor alone first goes on depositing at 100 °C in rev-vdW-DF2. Only bare C atoms and chains become graphite, so any other fragments can jam the face, and delay that by over 100 K. Near or below the simulated amounts of C*, DFT's layers rebuild the face or react, so their saturation is unsure, and a real face may go on reacting."}, {"member": "Co(CO)3(NO)", "note": "No temperature can be given in RPBE. With no Hubbard U, rev-vdW-DF2 forms CoO from its elements with a static energy of -1.58 eV, 32% less in size than r²SCAN+rVV10's -2.33, so it may miss an oxide. The precursor's carbon has no sink in the model's main runs, so any that stays shuts the face, and limits the growth by assumption. A lack of deposition by the precursor alone, or a window's upper end, is therefore no sign that it's stable. In the other limit, if its carbon can also become graphite with no barrier, which may be too easy, the precursor alone first goes on depositing at 225 °C in rev-vdW-DF2. Only bare C atoms and chains become graphite, so any other fragments can jam the face, and delay that by over 100 K.", "rev-vdW-DF2": 498.0, "r²SCAN+rVV10": 448.0, "optB88-vdW": 498.0}, {"member": "Co(EtCp)2", "note": "No temperature can be given in rev-vdW-DF2, r²SCAN+rVV10, optB88-vdW and RPBE. The precursor's carbon has no sink in the model's main runs, so any that stays shuts the face, and limits the growth by assumption. A lack of deposition by the precursor alone, or a window's upper end, is therefore no sign that it's stable. In the other limit, if its carbon can also become graphite with no barrier, which may be too easy, the precursor alone first goes on depositing at 200 °C in rev-vdW-DF2. Only bare C atoms and chains become graphite, so any other fragments can jam the face, and delay that by over 100 K. Near or below the simulated amounts of C*, DFT's layers rebuild the face or react, so their saturation is unsure, and a real face may go on reacting."}, {"member": "Co(Me-amd)2", "note": "No temperature can be given in rev-vdW-DF2, r²SCAN+rVV10, optB88-vdW and RPBE. The precursor's carbon has no sink in the model's main runs, so any that stays shuts the face, and limits the growth by assumption. A lack of deposition by the precursor alone, or a window's upper end, is therefore no sign that it's stable. In the other limit, if its carbon can also become graphite with no barrier, which may be too easy, the precursor alone first goes on depositing at 250 °C in rev-vdW-DF2. Only bare C atoms and chains become graphite, so any other fragments can jam the face, and delay that by over 100 K. Each functional takes free Co(Me-amd)2 at its own lowest spin, with 1 unpaired electron in rev-vdW-DF2, but 3 in r²SCAN+rVV10. On the face they all began from rev-vdW-DF2's spin, so one that favours another may bind it too weakly, by up to several tenths of an eV. Near or below the simulated amounts of C*, DFT's layers rebuild the face or react, so their saturation is unsure, and a real face may go on reacting."}, {"member": "Co(acac)2", "note": "No temperature can be given in rev-vdW-DF2, r²SCAN+rVV10, optB88-vdW and RPBE. With no Hubbard U, rev-vdW-DF2 forms CoO from its elements with a static energy of -1.58 eV, 32% less in size than r²SCAN+rVV10's -2.33, so it may miss an oxide. The precursor's carbon has no sink in the model's main runs, so any that stays shuts the face, and limits the growth by assumption. A lack of deposition by the precursor alone, or a window's upper end, is therefore no sign that it's stable. Only bare C atoms and chains become graphite, so any other fragments can jam the face, and delay that by over 100 K. Each functional takes free Co(acac)2 at its own lowest spin, with 1 unpaired electron in rev-vdW-DF2, but 3 in r²SCAN+rVV10. On the face they all began from rev-vdW-DF2's spin, so one that favours another may bind it too weakly, by up to several tenths of an eV. Near or below the simulated amounts of C*, DFT's layers rebuild the face or react, so their saturation is unsure, and a real face may go on reacting."}, {"member": "Co(acac)3", "note": "No temperature can be given in rev-vdW-DF2, r²SCAN+rVV10, optB88-vdW and RPBE. With no Hubbard U, rev-vdW-DF2 forms CoO from its elements with a static energy of -1.58 eV, 32% less in size than r²SCAN+rVV10's -2.33, so it may miss an oxide. As the precursor lands, a ligand already lets go of much of its hold on the metal, so its binding includes that, and its first barriers aren't those of the whole molecule. Whether a search finds such a form is partly chance, and can make similar precursors' binding differ by over 2 eV. The precursor's carbon has no sink in the model's main runs, so any that stays shuts the face, and limits the growth by assumption. A lack of deposition by the precursor alone, or a window's upper end, is therefore no sign that it's stable. Only bare C atoms and chains become graphite, so any other fragments can jam the face, and delay that by over 100 K. Near or below the simulated amounts of C*, DFT's layers rebuild the face or react, so their saturation is unsure, and a real face may go on reacting."}, {"member": "Co(iPr-amd)2", "note": "No temperature can be given in rev-vdW-DF2, r²SCAN+rVV10, optB88-vdW and RPBE. As the precursor lands, a ligand already lets go of much of its hold on the metal, so its binding includes that, and its first barriers aren't those of the whole molecule. Whether a search finds such a form is partly chance, and can make similar precursors' binding differ by over 2 eV. The precursor's carbon has no sink in the model's main runs, so any that stays shuts the face, and limits the growth by assumption. A lack of deposition by the precursor alone, or a window's upper end, is therefore no sign that it's stable. In the other limit, if its carbon can also become graphite with no barrier, which may be too easy, the precursor alone first goes on depositing at 375 °C in rev-vdW-DF2. Only bare C atoms and chains become graphite, so any other fragments can jam the face, and delay that by over 100 K. Each functional takes free Co(iPr-amd)2 at its own lowest spin, with 1 unpaired electron in rev-vdW-DF2, but 3 in r²SCAN+rVV10 and 3 in RPBE. On the face they all began from rev-vdW-DF2's spin, so one that favours another may bind it too weakly, by up to several tenths of an eV. Near or below the simulated amounts of C*, DFT's layers rebuild the face or react, so their saturation is unsure, and a real face may go on reacting."}, {"member": "Co(tmeda)Cl2", "note": "No temperature can be given in rev-vdW-DF2, r²SCAN+rVV10, optB88-vdW and RPBE. The precursor's carbon has no sink in the model's main runs, so any that stays shuts the face, and limits the growth by assumption. A lack of deposition by the precursor alone, or a window's upper end, is therefore no sign that it's stable. In the other limit, if its carbon can also become graphite with no barrier, which may be too easy, the precursor alone still stops up to 650 °C in rev-vdW-DF2. Other residues, or fragments that don't reach bare C, can still shut the face, so that is no sign of stability either."}, {"member": "Co2(CO)8", "note": "Perhaps lower in rev-vdW-DF2, r²SCAN+rVV10, optB88-vdW and RPBE. With no Hubbard U, rev-vdW-DF2 forms CoO from its elements with a static energy of -1.58 eV, 32% less in size than r²SCAN+rVV10's -2.33, so it may miss an oxide. The precursor's carbon has no sink in the model's main runs, so any that stays shuts the face, and limits the growth by assumption. A lack of deposition by the precursor alone, or a window's upper end, is therefore no sign that it's stable. In the other limit, if its carbon can also become graphite with no barrier, which may be too easy, the precursor alone first goes on depositing at 50 °C in rev-vdW-DF2. Only bare C atoms and chains become graphite, so any other fragments can jam the face, and delay that by over 100 K.", "rev-vdW-DF2": 323.0, "r²SCAN+rVV10": 323.0, "optB88-vdW": 323.0, "RPBE": 323.0}, {"member": "CoCl2", "note": "None up to 923 K in r²SCAN+rVV10 and RPBE. For this halide the functionals may err downhill. rev-vdW-DF2's enthalpy of 1/2 [CoCl2]2(g) → Co(s) + Cl2(g) at 25 °C is 0.99 eV, 40% under ωB97M-V's 1.66 (which uses the metal's measured sublimation), and optB88-vdW's is near it. So their growth, above all by the precursor alone, may be false or begin too cold. In rev-vdW-DF2 CoCl2's dose is over 10,000 times its vapour pressure at 50 to 225 °C, so it would probably just condense there. The model doesn't let it, so any growth there may be false.", "rev-vdW-DF2": 573.0, "optB88-vdW": 623.0}, {"member": "CoCp(CO)2", "note": "No temperature can be given in rev-vdW-DF2, r²SCAN+rVV10, optB88-vdW and RPBE. With no Hubbard U, rev-vdW-DF2 forms CoO from its elements with a static energy of -1.58 eV, 32% less in size than r²SCAN+rVV10's -2.33, so it may miss an oxide. The precursor's carbon has no sink in the model's main runs, so any that stays shuts the face, and limits the growth by assumption. A lack of deposition by the precursor alone, or a window's upper end, is therefore no sign that it's stable. In the other limit, if its carbon can also become graphite with no barrier, which may be too easy, the precursor alone first goes on depositing at 225 °C in rev-vdW-DF2. Only bare C atoms and chains become graphite, so any other fragments can jam the face, and delay that by over 100 K. Near or below the simulated amounts of C*, DFT's layers rebuild the face or react, so their saturation is unsure, and a real face may go on reacting."}, {"member": "CoCp2", "note": "No temperature can be given in rev-vdW-DF2, r²SCAN+rVV10, optB88-vdW and RPBE. The precursor's carbon has no sink in the model's main runs, so any that stays shuts the face, and limits the growth by assumption. A lack of deposition by the precursor alone, or a window's upper end, is therefore no sign that it's stable. In the other limit, if its carbon can also become graphite with no barrier, which may be too easy, the precursor alone first goes on depositing at 200 °C in rev-vdW-DF2. Only bare C atoms and chains become graphite, so any other fragments can jam the face, and delay that by over 100 K. Near or below the simulated amounts of C*, DFT's layers rebuild the face or react, so their saturation is unsure, and a real face may go on reacting."}, {"member": "CoH(PF3)4", "note": "None up to 923 K in RPBE. Perhaps lower in optB88-vdW.", "rev-vdW-DF2": 348.0, "r²SCAN+rVV10": 573.0, "optB88-vdW": 323.0}]}, {"quantity": "the lowest temperature at which one dose of the precursor by itself leaves a C atom a nm² in broken ligands, in K", "methods_and_checks": ["Our own mean-field simulations of thermal ALD on one face of the film, every 25 °C from 50 to 650 °C, with rate constants from plane-wave DFT: rev-vdW-DF2's structures and vibrations, and each functional's single points. Doses are 10 Pa of the precursor for 2 s and 100 Pa of each co-reactant for 10 s. optB88-vdW is close kin to rev-vdW-DF2, and RPBE has no dispersion, which can give a molecule a false barrier to landing. The model has only the film's own surface and buries free carbon only where a quantity says so, so it can miss the decomposition that ends a real window. It assumes that by-products never return, so that an uphill cycle can run, that a dose of Si or B limits itself, and that just one layer of a compound film can react in a cycle, and mixes freely. It also assumes that H and a co-reactant's own species don't crowd the precursor's, though in DFT's layers they do. Many windows rest on that, so a note gives rev-vdW-DF2's value with shared crowding where it differs. Each cycle has its own list of steps, whose choice can change a carbon-bearing precursor's growth hundreds of times, and decide whether there is any. A full layer can jam, since a step's products need their whole size in it, which can give a false lack of growth. Growth can be very sensitive to those sizes: making one residue 7% smaller cut one cycle's a hundredfold, and giving fragments that differ only in H their own sizes, in place of one, moved some onsets by over 200 K, in several functionals alike. Growth counts as the film's where it's near its composition, the precursor doesn't go on depositing with its residues, and no one foreign solid stays favoured, with over one atom a nm² of its foreign elements on the face, through all the doses (in unlimited growth, the precursor's) of the last cycle, or of most of the last ones where they swing. One usually is after some dose, so a real film may be impure. Growth doesn't count as self-limited where a longer dose of the precursor, or of a co-reactant with Al or Zn, was found to raise the deposit steeply, to several layers. All four functionals put every checked deposition from a halide, a carbonyl or RuO4 too far uphill, by about half of its enthalpy's mean size, so a lack of growth, or etching, may be false even where they agree. This model missed our pass mark against published processes (70% of each outcome right, and temperatures within 50 K, better than guessing their median and 75% in order). So did an earlier version, whose cases guided its changes. It ran at its own doses, on flat faces, and is fitted to no case, but wasn't built blind to any. Growth counted, self-limited or not, at any temperature that the paper tried, unless one foreign solid stayed favoured. The figures are rev-vdW-DF2's. Its new cases are too few for a pass. Of 6 processes that grew the metal, it grew it in 3, but all of those are just old cases with one more dose. In 6 that grew an oxide or a nitride, it grew no metal, but nothing else either. For 7 precursors, its temperatures of decomposition were a mean 219 K from the published ones (42% of the absolute temperature; +162 K with its sign), or 120 K (23%; +40 K) if their carbon can become graphite, against 85 K for guessing their median. Many of the published ones are only upper bounds, and one is disputed. On the old cases, which are no test of the changes, it grew the metal in 19 of the 24 that did (RPBE in 4, and rev-vdW-DF2 in 2 if every adsorbate crowds every other), and wrongly in 3 of the 11 that didn't. It was off by 78 K (16%; +58 K) in 18 lowest reported temperatures of growth, against 47 K for guessing, and by 267 K (50%; +255 K) in 8 of decomposition, or 126 K (24%; +37 K) with graphite, against 86 K. Temperatures outside 50 to 650 °C count as those ends, and without graphite 9 of the 15 precursors didn't decompose below 650 °C. Most of the processes that grew the metal burn the ligands of Ru, Rh or Ir, and none confirms the model's growth from a chloride, or of a silicide or an aluminide. The model also missed our pass mark on published processes for Co, Cu, Ni, Pt, W and four nitrides, with no silicide or aluminide among them. They were listed beforehand, but the model was then changed after runs on closely related cycles, and a few weren't calculated. In rev-vdW-DF2 it grew the metal in 13 of 15 that did (7 if every adsorbate crowds every other, and 4 in RPBE), though two of those were only a Cu precursor's own decomposition. The count stayed at 13 until more of nitrogen's steps were added, which made it 14, but that came after these results had been seen, so the gain is no test. It grew the metal in just 2 of 12 more that had been set aside as poorer tests. It grew a conducting nitride in 2 of 10 that did, and only from 450 °C. Of 28 that gave an oxide, another nitride or nothing, it wrongly grew the conductor in 11 (4 with that crowding), and nothing in 14. With O₂ or O₃ as the only co-reactant, all 12 processes of Co, Cu, Ni and W really gave oxides, but it gave the metal in 7. It was off by a mean 122 K (23% of the absolute temperature; +89 K with its sign) in 11 lowest reported temperatures of growth, most of all on the nitrides, against 79 K for guessing their median. In 11 temperatures of decomposition, many only bounds and none on Cu or Ni, it was off by 264 K (51%; +264 K), or 135 K (26%; +84 K) with graphite, against 66 K. Those figures count as 650 °C the 2 that didn't grow below that, and the 7 that didn't decompose (1 with graphite)."], "members": [{"member": "Co(CH2CHCH2)(CO)3", "note": "Perhaps lower in rev-vdW-DF2, r²SCAN+rVV10, optB88-vdW and RPBE. With no Hubbard U, rev-vdW-DF2 forms CoO from its elements with a static energy of -1.58 eV, 32% less in size than r²SCAN+rVV10's -2.33, so it may miss an oxide. The precursor's carbon has no sink in the model's main runs, so any that stays shuts the face, and limits the growth by assumption. A lack of deposition by the precursor alone, or a window's upper end, is therefore no sign that it's stable. In the other limit, if its carbon can also become graphite with no barrier, which may be too easy, the precursor alone first goes on depositing at 100 °C in rev-vdW-DF2. Only bare C atoms and chains become graphite, so any other fragments can jam the face, and delay that by over 100 K. Near or below the simulated amounts of C*, DFT's layers rebuild the face or react, so their saturation is unsure, and a real face may go on reacting.", "rev-vdW-DF2": 323.0, "r²SCAN+rVV10": 323.0, "optB88-vdW": 323.0, "RPBE": 323.0}, {"member": "Co(CO)3(NO)", "note": "None up to 923 K in rev-vdW-DF2, r²SCAN+rVV10, optB88-vdW and RPBE. In optB88-vdW it may lie at a temperature above 673 K whose equations couldn't be integrated. With no Hubbard U, rev-vdW-DF2 forms CoO from its elements with a static energy of -1.58 eV, 32% less in size than r²SCAN+rVV10's -2.33, so it may miss an oxide. The precursor's carbon has no sink in the model's main runs, so any that stays shuts the face, and limits the growth by assumption. A lack of deposition by the precursor alone, or a window's upper end, is therefore no sign that it's stable. In the other limit, if its carbon can also become graphite with no barrier, which may be too easy, the precursor alone first goes on depositing at 225 °C in rev-vdW-DF2. Only bare C atoms and chains become graphite, so any other fragments can jam the face, and delay that by over 100 K."}, {"member": "Co(EtCp)2", "note": "None up to 923 K in RPBE. Perhaps lower in rev-vdW-DF2, r²SCAN+rVV10 and optB88-vdW. The precursor's carbon has no sink in the model's main runs, so any that stays shuts the face, and limits the growth by assumption. A lack of deposition by the precursor alone, or a window's upper end, is therefore no sign that it's stable. In the other limit, if its carbon can also become graphite with no barrier, which may be too easy, the precursor alone first goes on depositing at 200 °C in rev-vdW-DF2. Only bare C atoms and chains become graphite, so any other fragments can jam the face, and delay that by over 100 K. Near or below the simulated amounts of C*, DFT's layers rebuild the face or react, so their saturation is unsure, and a real face may go on reacting.", "rev-vdW-DF2": 323.0, "r²SCAN+rVV10": 323.0, "optB88-vdW": 323.0}, {"member": "Co(Me-amd)2", "note": "None up to 923 K in RPBE. Perhaps lower in rev-vdW-DF2, r²SCAN+rVV10 and optB88-vdW. The precursor's carbon has no sink in the model's main runs, so any that stays shuts the face, and limits the growth by assumption. A lack of deposition by the precursor alone, or a window's upper end, is therefore no sign that it's stable. In the other limit, if its carbon can also become graphite with no barrier, which may be too easy, the precursor alone first goes on depositing at 250 °C in rev-vdW-DF2. Only bare C atoms and chains become graphite, so any other fragments can jam the face, and delay that by over 100 K. Each functional takes free Co(Me-amd)2 at its own lowest spin, with 1 unpaired electron in rev-vdW-DF2, but 3 in r²SCAN+rVV10. On the face they all began from rev-vdW-DF2's spin, so one that favours another may bind it too weakly, by up to several tenths of an eV. Near or below the simulated amounts of C*, DFT's layers rebuild the face or react, so their saturation is unsure, and a real face may go on reacting.", "rev-vdW-DF2": 323.0, "r²SCAN+rVV10": 323.0, "optB88-vdW": 323.0}, {"member": "Co(acac)2", "note": "None up to 923 K in RPBE. Perhaps lower in rev-vdW-DF2, r²SCAN+rVV10 and optB88-vdW. With no Hubbard U, rev-vdW-DF2 forms CoO from its elements with a static energy of -1.58 eV, 32% less in size than r²SCAN+rVV10's -2.33, so it may miss an oxide. The precursor's carbon has no sink in the model's main runs, so any that stays shuts the face, and limits the growth by assumption. A lack of deposition by the precursor alone, or a window's upper end, is therefore no sign that it's stable. Only bare C atoms and chains become graphite, so any other fragments can jam the face, and delay that by over 100 K. Each functional takes free Co(acac)2 at its own lowest spin, with 1 unpaired electron in rev-vdW-DF2, but 3 in r²SCAN+rVV10. On the face they all began from rev-vdW-DF2's spin, so one that favours another may bind it too weakly, by up to several tenths of an eV. Near or below the simulated amounts of C*, DFT's layers rebuild the face or react, so their saturation is unsure, and a real face may go on reacting.", "rev-vdW-DF2": 323.0, "r²SCAN+rVV10": 323.0, "optB88-vdW": 323.0}, {"member": "Co(acac)3", "note": "None up to 923 K in RPBE. Perhaps lower in rev-vdW-DF2, r²SCAN+rVV10 and optB88-vdW. With no Hubbard U, rev-vdW-DF2 forms CoO from its elements with a static energy of -1.58 eV, 32% less in size than r²SCAN+rVV10's -2.33, so it may miss an oxide. As the precursor lands, a ligand already lets go of much of its hold on the metal, so its binding includes that, and its first barriers aren't those of the whole molecule. Whether a search finds such a form is partly chance, and can make similar precursors' binding differ by over 2 eV. The precursor's carbon has no sink in the model's main runs, so any that stays shuts the face, and limits the growth by assumption. A lack of deposition by the precursor alone, or a window's upper end, is therefore no sign that it's stable. Only bare C atoms and chains become graphite, so any other fragments can jam the face, and delay that by over 100 K. Near or below the simulated amounts of C*, DFT's layers rebuild the face or react, so their saturation is unsure, and a real face may go on reacting.", "rev-vdW-DF2": 323.0, "r²SCAN+rVV10": 323.0, "optB88-vdW": 323.0}, {"member": "Co(iPr-amd)2", "note": "None up to 923 K in RPBE. Perhaps lower in rev-vdW-DF2, r²SCAN+rVV10 and optB88-vdW. As the precursor lands, a ligand already lets go of much of its hold on the metal, so its binding includes that, and its first barriers aren't those of the whole molecule. Whether a search finds such a form is partly chance, and can make similar precursors' binding differ by over 2 eV. The precursor's carbon has no sink in the model's main runs, so any that stays shuts the face, and limits the growth by assumption. A lack of deposition by the precursor alone, or a window's upper end, is therefore no sign that it's stable. In the other limit, if its carbon can also become graphite with no barrier, which may be too easy, the precursor alone first goes on depositing at 375 °C in rev-vdW-DF2. Only bare C atoms and chains become graphite, so any other fragments can jam the face, and delay that by over 100 K. Each functional takes free Co(iPr-amd)2 at its own lowest spin, with 1 unpaired electron in rev-vdW-DF2, but 3 in r²SCAN+rVV10 and 3 in RPBE. On the face they all began from rev-vdW-DF2's spin, so one that favours another may bind it too weakly, by up to several tenths of an eV. Near or below the simulated amounts of C*, DFT's layers rebuild the face or react, so their saturation is unsure, and a real face may go on reacting.", "rev-vdW-DF2": 323.0, "r²SCAN+rVV10": 323.0, "optB88-vdW": 323.0}, {"member": "Co(tmeda)Cl2", "note": "None up to 923 K in RPBE. The precursor's carbon has no sink in the model's main runs, so any that stays shuts the face, and limits the growth by assumption. A lack of deposition by the precursor alone, or a window's upper end, is therefore no sign that it's stable. In the other limit, if its carbon can also become graphite with no barrier, which may be too easy, the precursor alone still stops up to 650 °C in rev-vdW-DF2. Other residues, or fragments that don't reach bare C, can still shut the face, so that is no sign of stability either.", "r²SCAN+rVV10": 498.0}, {"member": "Co2(CO)8", "note": "None up to 923 K in rev-vdW-DF2, r²SCAN+rVV10, optB88-vdW and RPBE. With no Hubbard U, rev-vdW-DF2 forms CoO from its elements with a static energy of -1.58 eV, 32% less in size than r²SCAN+rVV10's -2.33, so it may miss an oxide. The precursor's carbon has no sink in the model's main runs, so any that stays shuts the face, and limits the growth by assumption. A lack of deposition by the precursor alone, or a window's upper end, is therefore no sign that it's stable. In the other limit, if its carbon can also become graphite with no barrier, which may be too easy, the precursor alone first goes on depositing at 50 °C in rev-vdW-DF2. Only bare C atoms and chains become graphite, so any other fragments can jam the face, and delay that by over 100 K."}, {"member": "CoCp(CO)2", "note": "Perhaps lower in rev-vdW-DF2, r²SCAN+rVV10 and optB88-vdW. With no Hubbard U, rev-vdW-DF2 forms CoO from its elements with a static energy of -1.58 eV, 32% less in size than r²SCAN+rVV10's -2.33, so it may miss an oxide. The precursor's carbon has no sink in the model's main runs, so any that stays shuts the face, and limits the growth by assumption. A lack of deposition by the precursor alone, or a window's upper end, is therefore no sign that it's stable. In the other limit, if its carbon can also become graphite with no barrier, which may be too easy, the precursor alone first goes on depositing at 225 °C in rev-vdW-DF2. Only bare C atoms and chains become graphite, so any other fragments can jam the face, and delay that by over 100 K. Near or below the simulated amounts of C*, DFT's layers rebuild the face or react, so their saturation is unsure, and a real face may go on reacting.", "rev-vdW-DF2": 323.0, "r²SCAN+rVV10": 323.0, "optB88-vdW": 323.0, "RPBE": 423.0}, {"member": "CoCp2", "note": "None up to 923 K in RPBE. Perhaps lower in rev-vdW-DF2, r²SCAN+rVV10 and optB88-vdW. The precursor's carbon has no sink in the model's main runs, so any that stays shuts the face, and limits the growth by assumption. A lack of deposition by the precursor alone, or a window's upper end, is therefore no sign that it's stable. In the other limit, if its carbon can also become graphite with no barrier, which may be too easy, the precursor alone first goes on depositing at 200 °C in rev-vdW-DF2. Only bare C atoms and chains become graphite, so any other fragments can jam the face, and delay that by over 100 K. Near or below the simulated amounts of C*, DFT's layers rebuild the face or react, so their saturation is unsure, and a real face may go on reacting.", "rev-vdW-DF2": 323.0, "r²SCAN+rVV10": 323.0, "optB88-vdW": 323.0}]}, {"quantity": "the lowest temperature at which the precursor by itself goes on depositing if its carbon can also become graphite with no barrier, in K", "methods_and_checks": ["Our own mean-field simulations of thermal ALD on one face of the film, every 25 °C from 50 to 650 °C, with rate constants from plane-wave DFT: rev-vdW-DF2's structures and vibrations, and each functional's single points. Doses are 10 Pa of the precursor for 2 s and 100 Pa of each co-reactant for 10 s. optB88-vdW is close kin to rev-vdW-DF2, and RPBE has no dispersion, which can give a molecule a false barrier to landing. The model has only the film's own surface and buries free carbon only where a quantity says so, so it can miss the decomposition that ends a real window. It assumes that by-products never return, so that an uphill cycle can run, that a dose of Si or B limits itself, and that just one layer of a compound film can react in a cycle, and mixes freely. It also assumes that H and a co-reactant's own species don't crowd the precursor's, though in DFT's layers they do. Many windows rest on that, so a note gives rev-vdW-DF2's value with shared crowding where it differs. Each cycle has its own list of steps, whose choice can change a carbon-bearing precursor's growth hundreds of times, and decide whether there is any. A full layer can jam, since a step's products need their whole size in it, which can give a false lack of growth. Growth can be very sensitive to those sizes: making one residue 7% smaller cut one cycle's a hundredfold, and giving fragments that differ only in H their own sizes, in place of one, moved some onsets by over 200 K, in several functionals alike. Growth counts as the film's where it's near its composition, the precursor doesn't go on depositing with its residues, and no one foreign solid stays favoured, with over one atom a nm² of its foreign elements on the face, through all the doses (in unlimited growth, the precursor's) of the last cycle, or of most of the last ones where they swing. One usually is after some dose, so a real film may be impure. Growth doesn't count as self-limited where a longer dose of the precursor, or of a co-reactant with Al or Zn, was found to raise the deposit steeply, to several layers. All four functionals put every checked deposition from a halide, a carbonyl or RuO4 too far uphill, by about half of its enthalpy's mean size, so a lack of growth, or etching, may be false even where they agree. This model missed our pass mark against published processes (70% of each outcome right, and temperatures within 50 K, better than guessing their median and 75% in order). So did an earlier version, whose cases guided its changes. It ran at its own doses, on flat faces, and is fitted to no case, but wasn't built blind to any. Growth counted, self-limited or not, at any temperature that the paper tried, unless one foreign solid stayed favoured. The figures are rev-vdW-DF2's. Its new cases are too few for a pass. Of 6 processes that grew the metal, it grew it in 3, but all of those are just old cases with one more dose. In 6 that grew an oxide or a nitride, it grew no metal, but nothing else either. For 7 precursors, its temperatures of decomposition were a mean 219 K from the published ones (42% of the absolute temperature; +162 K with its sign), or 120 K (23%; +40 K) if their carbon can become graphite, against 85 K for guessing their median. Many of the published ones are only upper bounds, and one is disputed. On the old cases, which are no test of the changes, it grew the metal in 19 of the 24 that did (RPBE in 4, and rev-vdW-DF2 in 2 if every adsorbate crowds every other), and wrongly in 3 of the 11 that didn't. It was off by 78 K (16%; +58 K) in 18 lowest reported temperatures of growth, against 47 K for guessing, and by 267 K (50%; +255 K) in 8 of decomposition, or 126 K (24%; +37 K) with graphite, against 86 K. Temperatures outside 50 to 650 °C count as those ends, and without graphite 9 of the 15 precursors didn't decompose below 650 °C. Most of the processes that grew the metal burn the ligands of Ru, Rh or Ir, and none confirms the model's growth from a chloride, or of a silicide or an aluminide. The model also missed our pass mark on published processes for Co, Cu, Ni, Pt, W and four nitrides, with no silicide or aluminide among them. They were listed beforehand, but the model was then changed after runs on closely related cycles, and a few weren't calculated. In rev-vdW-DF2 it grew the metal in 13 of 15 that did (7 if every adsorbate crowds every other, and 4 in RPBE), though two of those were only a Cu precursor's own decomposition. The count stayed at 13 until more of nitrogen's steps were added, which made it 14, but that came after these results had been seen, so the gain is no test. It grew the metal in just 2 of 12 more that had been set aside as poorer tests. It grew a conducting nitride in 2 of 10 that did, and only from 450 °C. Of 28 that gave an oxide, another nitride or nothing, it wrongly grew the conductor in 11 (4 with that crowding), and nothing in 14. With O₂ or O₃ as the only co-reactant, all 12 processes of Co, Cu, Ni and W really gave oxides, but it gave the metal in 7. It was off by a mean 122 K (23% of the absolute temperature; +89 K with its sign) in 11 lowest reported temperatures of growth, most of all on the nitrides, against 79 K for guessing their median. In 11 temperatures of decomposition, many only bounds and none on Cu or Ni, it was off by 264 K (51%; +264 K), or 135 K (26%; +84 K) with graphite, against 66 K. Those figures count as 650 °C the 2 that didn't grow below that, and the 7 that didn't decompose (1 with graphite)."], "members": [{"member": "Co(CH2CHCH2)(CO)3", "note": "With shared crowding, 423 K. With no Hubbard U, rev-vdW-DF2 forms CoO from its elements with a static energy of -1.58 eV, 32% less in size than r²SCAN+rVV10's -2.33, so it may miss an oxide. The precursor's carbon has no sink in the model's main runs, so any that stays shuts the face, and limits the growth by assumption. A lack of deposition by the precursor alone, or a window's upper end, is therefore no sign that it's stable. In the other limit, if its carbon can also become graphite with no barrier, which may be too easy, the precursor alone first goes on depositing at 100 °C in rev-vdW-DF2. Only bare C atoms and chains become graphite, so any other fragments can jam the face, and delay that by over 100 K. Near or below the simulated amounts of C*, DFT's layers rebuild the face or react, so their saturation is unsure, and a real face may go on reacting.", "rev-vdW-DF2": 373.0, "r²SCAN+rVV10": 423.0, "optB88-vdW": 398.0, "RPBE": 423.0}, {"member": "Co(CO)3(NO)", "note": "No temperature can be given in RPBE. With no Hubbard U, rev-vdW-DF2 forms CoO from its elements with a static energy of -1.58 eV, 32% less in size than r²SCAN+rVV10's -2.33, so it may miss an oxide. The precursor's carbon has no sink in the model's main runs, so any that stays shuts the face, and limits the growth by assumption. A lack of deposition by the precursor alone, or a window's upper end, is therefore no sign that it's stable. In the other limit, if its carbon can also become graphite with no barrier, which may be too easy, the precursor alone first goes on depositing at 225 °C in rev-vdW-DF2. Only bare C atoms and chains become graphite, so any other fragments can jam the face, and delay that by over 100 K.", "rev-vdW-DF2": 498.0, "r²SCAN+rVV10": 448.0, "optB88-vdW": 498.0}, {"member": "Co(EtCp)2", "note": "No temperature can be given in RPBE. With shared crowding, 498 K. The precursor's carbon has no sink in the model's main runs, so any that stays shuts the face, and limits the growth by assumption. A lack of deposition by the precursor alone, or a window's upper end, is therefore no sign that it's stable. In the other limit, if its carbon can also become graphite with no barrier, which may be too easy, the precursor alone first goes on depositing at 200 °C in rev-vdW-DF2. Only bare C atoms and chains become graphite, so any other fragments can jam the face, and delay that by over 100 K. Near or below the simulated amounts of C*, DFT's layers rebuild the face or react, so their saturation is unsure, and a real face may go on reacting."}, {"member": "Co(Me-amd)2", "note": "No temperature can be given in RPBE. The precursor's carbon has no sink in the model's main runs, so any that stays shuts the face, and limits the growth by assumption. A lack of deposition by the precursor alone, or a window's upper end, is therefore no sign that it's stable. In the other limit, if its carbon can also become graphite with no barrier, which may be too easy, the precursor alone first goes on depositing at 250 °C in rev-vdW-DF2. Only bare C atoms and chains become graphite, so any other fragments can jam the face, and delay that by over 100 K. Each functional takes free Co(Me-amd)2 at its own lowest spin, with 1 unpaired electron in rev-vdW-DF2, but 3 in r²SCAN+rVV10. On the face they all began from rev-vdW-DF2's spin, so one that favours another may bind it too weakly, by up to several tenths of an eV. Near or below the simulated amounts of C*, DFT's layers rebuild the face or react, so their saturation is unsure, and a real face may go on reacting.", "rev-vdW-DF2": 523.0, "r²SCAN+rVV10": 573.0, "optB88-vdW": 548.0}, {"member": "Co(acac)2", "note": "No temperature can be given in RPBE. With no Hubbard U, rev-vdW-DF2 forms CoO from its elements with a static energy of -1.58 eV, 32% less in size than r²SCAN+rVV10's -2.33, so it may miss an oxide. The precursor's carbon has no sink in the model's main runs, so any that stays shuts the face, and limits the growth by assumption. A lack of deposition by the precursor alone, or a window's upper end, is therefore no sign that it's stable. Only bare C atoms and chains become graphite, so any other fragments can jam the face, and delay that by over 100 K. Each functional takes free Co(acac)2 at its own lowest spin, with 1 unpaired electron in rev-vdW-DF2, but 3 in r²SCAN+rVV10. On the face they all began from rev-vdW-DF2's spin, so one that favours another may bind it too weakly, by up to several tenths of an eV. Near or below the simulated amounts of C*, DFT's layers rebuild the face or react, so their saturation is unsure, and a real face may go on reacting.", "rev-vdW-DF2": 423.0, "optB88-vdW": 423.0}, {"member": "Co(acac)3", "note": "No temperature can be given in RPBE. With no Hubbard U, rev-vdW-DF2 forms CoO from its elements with a static energy of -1.58 eV, 32% less in size than r²SCAN+rVV10's -2.33, so it may miss an oxide. As the precursor lands, a ligand already lets go of much of its hold on the metal, so its binding includes that, and its first barriers aren't those of the whole molecule. Whether a search finds such a form is partly chance, and can make similar precursors' binding differ by over 2 eV. The precursor's carbon has no sink in the model's main runs, so any that stays shuts the face, and limits the growth by assumption. A lack of deposition by the precursor alone, or a window's upper end, is therefore no sign that it's stable. Only bare C atoms and chains become graphite, so any other fragments can jam the face, and delay that by over 100 K. Near or below the simulated amounts of C*, DFT's layers rebuild the face or react, so their saturation is unsure, and a real face may go on reacting.", "rev-vdW-DF2": 448.0, "optB88-vdW": 423.0}, {"member": "Co(iPr-amd)2", "note": "No temperature can be given in RPBE. As the precursor lands, a ligand already lets go of much of its hold on the metal, so its binding includes that, and its first barriers aren't those of the whole molecule. Whether a search finds such a form is partly chance, and can make similar precursors' binding differ by over 2 eV. The precursor's carbon has no sink in the model's main runs, so any that stays shuts the face, and limits the growth by assumption. A lack of deposition by the precursor alone, or a window's upper end, is therefore no sign that it's stable. In the other limit, if its carbon can also become graphite with no barrier, which may be too easy, the precursor alone first goes on depositing at 375 °C in rev-vdW-DF2. Only bare C atoms and chains become graphite, so any other fragments can jam the face, and delay that by over 100 K. Each functional takes free Co(iPr-amd)2 at its own lowest spin, with 1 unpaired electron in rev-vdW-DF2, but 3 in r²SCAN+rVV10 and 3 in RPBE. On the face they all began from rev-vdW-DF2's spin, so one that favours another may bind it too weakly, by up to several tenths of an eV. Near or below the simulated amounts of C*, DFT's layers rebuild the face or react, so their saturation is unsure, and a real face may go on reacting.", "rev-vdW-DF2": 648.0, "optB88-vdW": 648.0}, {"member": "Co(tmeda)Cl2", "note": "No temperature can be given in rev-vdW-DF2, r²SCAN+rVV10, optB88-vdW and RPBE. The precursor's carbon has no sink in the model's main runs, so any that stays shuts the face, and limits the growth by assumption. A lack of deposition by the precursor alone, or a window's upper end, is therefore no sign that it's stable. In the other limit, if its carbon can also become graphite with no barrier, which may be too easy, the precursor alone still stops up to 650 °C in rev-vdW-DF2. Other residues, or fragments that don't reach bare C, can still shut the face, so that is no sign of stability either."}, {"member": "Co2(CO)8", "note": "Perhaps lower in rev-vdW-DF2, r²SCAN+rVV10, optB88-vdW and RPBE. With no Hubbard U, rev-vdW-DF2 forms CoO from its elements with a static energy of -1.58 eV, 32% less in size than r²SCAN+rVV10's -2.33, so it may miss an oxide. The precursor's carbon has no sink in the model's main runs, so any that stays shuts the face, and limits the growth by assumption. A lack of deposition by the precursor alone, or a window's upper end, is therefore no sign that it's stable. In the other limit, if its carbon can also become graphite with no barrier, which may be too easy, the precursor alone first goes on depositing at 50 °C in rev-vdW-DF2. Only bare C atoms and chains become graphite, so any other fragments can jam the face, and delay that by over 100 K.", "rev-vdW-DF2": 323.0, "r²SCAN+rVV10": 323.0, "optB88-vdW": 323.0, "RPBE": 323.0}, {"member": "CoCp(CO)2", "note": "With shared crowding, 523 K. With no Hubbard U, rev-vdW-DF2 forms CoO from its elements with a static energy of -1.58 eV, 32% less in size than r²SCAN+rVV10's -2.33, so it may miss an oxide. The precursor's carbon has no sink in the model's main runs, so any that stays shuts the face, and limits the growth by assumption. A lack of deposition by the precursor alone, or a window's upper end, is therefore no sign that it's stable. In the other limit, if its carbon can also become graphite with no barrier, which may be too easy, the precursor alone first goes on depositing at 225 °C in rev-vdW-DF2. Only bare C atoms and chains become graphite, so any other fragments can jam the face, and delay that by over 100 K. Near or below the simulated amounts of C*, DFT's layers rebuild the face or react, so their saturation is unsure, and a real face may go on reacting.", "rev-vdW-DF2": 498.0, "r²SCAN+rVV10": 548.0, "optB88-vdW": 548.0, "RPBE": 548.0}, {"member": "CoCp2", "note": "No temperature can be given in RPBE. With shared crowding, 498 K. The precursor's carbon has no sink in the model's main runs, so any that stays shuts the face, and limits the growth by assumption. A lack of deposition by the precursor alone, or a window's upper end, is therefore no sign that it's stable. In the other limit, if its carbon can also become graphite with no barrier, which may be too easy, the precursor alone first goes on depositing at 200 °C in rev-vdW-DF2. Only bare C atoms and chains become graphite, so any other fragments can jam the face, and delay that by over 100 K. Near or below the simulated amounts of C*, DFT's layers rebuild the face or react, so their saturation is unsure, and a real face may go on reacting.", "r²SCAN+rVV10": 523.0, "optB88-vdW": 523.0}]}, {"quantity": "the width of the film's window of self-limited growth up to 400 °C, in K (25 for each temperature in it)", "methods_and_checks": ["Our own mean-field simulations of thermal ALD on one face of the film, every 25 °C from 50 to 650 °C, with rate constants from plane-wave DFT: rev-vdW-DF2's structures and vibrations, and each functional's single points. Doses are 10 Pa of the precursor for 2 s and 100 Pa of each co-reactant for 10 s. optB88-vdW is close kin to rev-vdW-DF2, and RPBE has no dispersion, which can give a molecule a false barrier to landing. The model has only the film's own surface and buries free carbon only where a quantity says so, so it can miss the decomposition that ends a real window. It assumes that by-products never return, so that an uphill cycle can run, that a dose of Si or B limits itself, and that just one layer of a compound film can react in a cycle, and mixes freely. It also assumes that H and a co-reactant's own species don't crowd the precursor's, though in DFT's layers they do. Many windows rest on that, so a note gives rev-vdW-DF2's value with shared crowding where it differs. Each cycle has its own list of steps, whose choice can change a carbon-bearing precursor's growth hundreds of times, and decide whether there is any. A full layer can jam, since a step's products need their whole size in it, which can give a false lack of growth. Growth can be very sensitive to those sizes: making one residue 7% smaller cut one cycle's a hundredfold, and giving fragments that differ only in H their own sizes, in place of one, moved some onsets by over 200 K, in several functionals alike. Growth counts as the film's where it's near its composition, the precursor doesn't go on depositing with its residues, and no one foreign solid stays favoured, with over one atom a nm² of its foreign elements on the face, through all the doses (in unlimited growth, the precursor's) of the last cycle, or of most of the last ones where they swing. One usually is after some dose, so a real film may be impure. Growth doesn't count as self-limited where a longer dose of the precursor, or of a co-reactant with Al or Zn, was found to raise the deposit steeply, to several layers. All four functionals put every checked deposition from a halide, a carbonyl or RuO4 too far uphill, by about half of its enthalpy's mean size, so a lack of growth, or etching, may be false even where they agree. This model missed our pass mark against published processes (70% of each outcome right, and temperatures within 50 K, better than guessing their median and 75% in order). So did an earlier version, whose cases guided its changes. It ran at its own doses, on flat faces, and is fitted to no case, but wasn't built blind to any. Growth counted, self-limited or not, at any temperature that the paper tried, unless one foreign solid stayed favoured. The figures are rev-vdW-DF2's. Its new cases are too few for a pass. Of 6 processes that grew the metal, it grew it in 3, but all of those are just old cases with one more dose. In 6 that grew an oxide or a nitride, it grew no metal, but nothing else either. For 7 precursors, its temperatures of decomposition were a mean 219 K from the published ones (42% of the absolute temperature; +162 K with its sign), or 120 K (23%; +40 K) if their carbon can become graphite, against 85 K for guessing their median. Many of the published ones are only upper bounds, and one is disputed. On the old cases, which are no test of the changes, it grew the metal in 19 of the 24 that did (RPBE in 4, and rev-vdW-DF2 in 2 if every adsorbate crowds every other), and wrongly in 3 of the 11 that didn't. It was off by 78 K (16%; +58 K) in 18 lowest reported temperatures of growth, against 47 K for guessing, and by 267 K (50%; +255 K) in 8 of decomposition, or 126 K (24%; +37 K) with graphite, against 86 K. Temperatures outside 50 to 650 °C count as those ends, and without graphite 9 of the 15 precursors didn't decompose below 650 °C. Most of the processes that grew the metal burn the ligands of Ru, Rh or Ir, and none confirms the model's growth from a chloride, or of a silicide or an aluminide. The model also missed our pass mark on published processes for Co, Cu, Ni, Pt, W and four nitrides, with no silicide or aluminide among them. They were listed beforehand, but the model was then changed after runs on closely related cycles, and a few weren't calculated. In rev-vdW-DF2 it grew the metal in 13 of 15 that did (7 if every adsorbate crowds every other, and 4 in RPBE), though two of those were only a Cu precursor's own decomposition. The count stayed at 13 until more of nitrogen's steps were added, which made it 14, but that came after these results had been seen, so the gain is no test. It grew the metal in just 2 of 12 more that had been set aside as poorer tests. It grew a conducting nitride in 2 of 10 that did, and only from 450 °C. Of 28 that gave an oxide, another nitride or nothing, it wrongly grew the conductor in 11 (4 with that crowding), and nothing in 14. With O₂ or O₃ as the only co-reactant, all 12 processes of Co, Cu, Ni and W really gave oxides, but it gave the metal in 7. It was off by a mean 122 K (23% of the absolute temperature; +89 K with its sign) in 11 lowest reported temperatures of growth, most of all on the nitrides, against 79 K for guessing their median. In 11 temperatures of decomposition, many only bounds and none on Cu or Ni, it was off by 264 K (51%; +264 K), or 135 K (26%; +84 K) with graphite, against 66 K. Those figures count as 650 °C the 2 that didn't grow below that, and the 7 that didn't decompose (1 with graphite)."], "members": [{"member": "Co(CH2CHCH2)(CO)3", "note": "With shared crowding, 250 K. The precursor's own deposition leaves 0 K of rev-vdW-DF2's window if its carbon can also become graphite with no barrier. At 350 °C rev-vdW-DF2 favours solid C after Co(CH2CHCH2)(CO)3, by 1.08 eV an atom; and C after NH3, by 0.50 eV an atom. The model keeps such atoms on top, for another dose to remove, so a real film may be less pure, or that solid. With no Hubbard U, rev-vdW-DF2 forms CoO from its elements with a static energy of -1.58 eV, 32% less in size than r²SCAN+rVV10's -2.33, so it may miss an oxide. The precursor's carbon has no sink in the model's main runs, so any that stays shuts the face, and limits the growth by assumption. A lack of deposition by the precursor alone, or a window's upper end, is therefore no sign that it's stable. In the other limit, if its carbon can also become graphite with no barrier, which may be too easy, the precursor alone first goes on depositing at 100 °C in rev-vdW-DF2. Only bare C atoms and chains become graphite, so any other fragments can jam the face, and delay that by over 100 K. Near or below the simulated amounts of C*, DFT's layers rebuild the face or react, so their saturation is unsure, and a real face may go on reacting.", "rev-vdW-DF2": 125.0, "r²SCAN+rVV10": 0.0}, {"member": "Co(CO)3(NO)", "note": "At 200 °C rev-vdW-DF2 favours solid CoN (which is unstable to its elements at 300 °C, and so stands for an impure film) after Co(CO)3(NO), by 0.12 eV an atom; and CoN (which is unstable to its elements at 300 °C, and so stands for an impure film) after NH3, by 0.12 eV an atom. The model keeps such atoms on top, for another dose to remove, so a real film may be less pure, or that solid. With no Hubbard U, rev-vdW-DF2 forms CoO from its elements with a static energy of -1.58 eV, 32% less in size than r²SCAN+rVV10's -2.33, so it may miss an oxide. The precursor's carbon has no sink in the model's main runs, so any that stays shuts the face, and limits the growth by assumption. A lack of deposition by the precursor alone, or a window's upper end, is therefore no sign that it's stable. In the other limit, if its carbon can also become graphite with no barrier, which may be too easy, the precursor alone first goes on depositing at 225 °C in rev-vdW-DF2. Only bare C atoms and chains become graphite, so any other fragments can jam the face, and delay that by over 100 K. Growth counts as self-limited at 250 to 325 °C in RPBE, but may not be saturated, since at up to 100 K less the deposit rises steeply with a longer dose.", "rev-vdW-DF2": 25.0, "r²SCAN+rVV10": 125.0, "optB88-vdW": 0.0, "RPBE": 250.0}, {"member": "Co(EtCp)2", "note": "With shared crowding, 100 K. The precursor's own deposition leaves 0 K of rev-vdW-DF2's window if its carbon can also become graphite with no barrier. At 350 °C rev-vdW-DF2 favours solid C after Co(EtCp)2, by 0.90 eV an atom; and C after NH3, by 0.58 eV an atom. The model keeps such atoms on top, for another dose to remove, so a real film may be less pure, or that solid. The precursor's carbon has no sink in the model's main runs, so any that stays shuts the face, and limits the growth by assumption. A lack of deposition by the precursor alone, or a window's upper end, is therefore no sign that it's stable. In the other limit, if its carbon can also become graphite with no barrier, which may be too easy, the precursor alone first goes on depositing at 200 °C in rev-vdW-DF2. Only bare C atoms and chains become graphite, so any other fragments can jam the face, and delay that by over 100 K. Near or below the simulated amounts of C*, DFT's layers rebuild the face or react, so their saturation is unsure, and a real face may go on reacting.", "rev-vdW-DF2": 125.0, "r²SCAN+rVV10": 50.0, "RPBE": 0.0}, {"member": "Co(Me-amd)2", "note": "With shared crowding, 125 K. The precursor's own deposition leaves 0 K of rev-vdW-DF2's window if its carbon can also become graphite with no barrier. At 350 °C rev-vdW-DF2 favours solid C after Co(Me-amd)2, by 0.81 eV an atom. The model keeps such atoms on top, for another dose to remove, so a real film may be less pure, or that solid. The precursor's carbon has no sink in the model's main runs, so any that stays shuts the face, and limits the growth by assumption. A lack of deposition by the precursor alone, or a window's upper end, is therefore no sign that it's stable. In the other limit, if its carbon can also become graphite with no barrier, which may be too easy, the precursor alone first goes on depositing at 250 °C in rev-vdW-DF2. Only bare C atoms and chains become graphite, so any other fragments can jam the face, and delay that by over 100 K. Each functional takes free Co(Me-amd)2 at its own lowest spin, with 1 unpaired electron in rev-vdW-DF2, but 3 in r²SCAN+rVV10. On the face they all began from rev-vdW-DF2's spin, so one that favours another may bind it too weakly, by up to several tenths of an eV. Near or below the simulated amounts of C*, DFT's layers rebuild the face or react, so their saturation is unsure, and a real face may go on reacting.", "RPBE": 0.0}, {"member": "Co(acac)2", "note": "With shared crowding, 200 K. The precursor's own deposition leaves 0 K of rev-vdW-DF2's window if its carbon can also become graphite with no barrier. At 350 °C rev-vdW-DF2 favours solid C after Co(acac)2, by 0.82 eV an atom; and C after NH3, by 0.48 eV an atom. The model keeps such atoms on top, for another dose to remove, so a real film may be less pure, or that solid. With no Hubbard U, rev-vdW-DF2 forms CoO from its elements with a static energy of -1.58 eV, 32% less in size than r²SCAN+rVV10's -2.33, so it may miss an oxide. The precursor's carbon has no sink in the model's main runs, so any that stays shuts the face, and limits the growth by assumption. A lack of deposition by the precursor alone, or a window's upper end, is therefore no sign that it's stable. Only bare C atoms and chains become graphite, so any other fragments can jam the face, and delay that by over 100 K. Each functional takes free Co(acac)2 at its own lowest spin, with 1 unpaired electron in rev-vdW-DF2, but 3 in r²SCAN+rVV10. On the face they all began from rev-vdW-DF2's spin, so one that favours another may bind it too weakly, by up to several tenths of an eV. Near or below the simulated amounts of C*, DFT's layers rebuild the face or react, so their saturation is unsure, and a real face may go on reacting.", "rev-vdW-DF2": 125.0, "r²SCAN+rVV10": 100.0, "RPBE": 0.0}, {"member": "Co(acac)3", "note": "With shared crowding, 100 K. The precursor's own deposition leaves 0 K of rev-vdW-DF2's window if its carbon can also become graphite with no barrier. At 350 °C rev-vdW-DF2 favours solid C after Co(acac)3, by 0.74 eV an atom; and C after NH3, by 0.40 eV an atom. The model keeps such atoms on top, for another dose to remove, so a real film may be less pure, or that solid. With no Hubbard U, rev-vdW-DF2 forms CoO from its elements with a static energy of -1.58 eV, 32% less in size than r²SCAN+rVV10's -2.33, so it may miss an oxide. As the precursor lands, a ligand already lets go of much of its hold on the metal, so its binding includes that, and its first barriers aren't those of the whole molecule. Whether a search finds such a form is partly chance, and can make similar precursors' binding differ by over 2 eV. The precursor's carbon has no sink in the model's main runs, so any that stays shuts the face, and limits the growth by assumption. A lack of deposition by the precursor alone, or a window's upper end, is therefore no sign that it's stable. Only bare C atoms and chains become graphite, so any other fragments can jam the face, and delay that by over 100 K. Near or below the simulated amounts of C*, DFT's layers rebuild the face or react, so their saturation is unsure, and a real face may go on reacting.", "rev-vdW-DF2": 125.0, "r²SCAN+rVV10": 100.0, "RPBE": 0.0}, {"member": "Co(iPr-amd)2", "note": "With shared crowding, 75 K. The precursor's own deposition leaves 100 K of rev-vdW-DF2's window if its carbon can also become graphite with no barrier. At 350 °C rev-vdW-DF2 favours solid C after Co(iPr-amd)2, by 0.72 eV an atom. The model keeps such atoms on top, for another dose to remove, so a real film may be less pure, or that solid. As the precursor lands, a ligand already lets go of much of its hold on the metal, so its binding includes that, and its first barriers aren't those of the whole molecule. Whether a search finds such a form is partly chance, and can make similar precursors' binding differ by over 2 eV. The precursor's carbon has no sink in the model's main runs, so any that stays shuts the face, and limits the growth by assumption. A lack of deposition by the precursor alone, or a window's upper end, is therefore no sign that it's stable. In the other limit, if its carbon can also become graphite with no barrier, which may be too easy, the precursor alone first goes on depositing at 375 °C in rev-vdW-DF2. Only bare C atoms and chains become graphite, so any other fragments can jam the face, and delay that by over 100 K. Each functional takes free Co(iPr-amd)2 at its own lowest spin, with 1 unpaired electron in rev-vdW-DF2, but 3 in r²SCAN+rVV10 and 3 in RPBE. On the face they all began from rev-vdW-DF2's spin, so one that favours another may bind it too weakly, by up to several tenths of an eV. Near or below the simulated amounts of C*, DFT's layers rebuild the face or react, so their saturation is unsure, and a real face may go on reacting.", "RPBE": 0.0}, {"member": "Co(tmeda)Cl2", "note": "With shared crowding, 50 K. The precursor's carbon has no sink in the model's main runs, so any that stays shuts the face, and limits the growth by assumption. A lack of deposition by the precursor alone, or a window's upper end, is therefore no sign that it's stable. In the other limit, if its carbon can also become graphite with no barrier, which may be too easy, the precursor alone still stops up to 650 °C in rev-vdW-DF2. Other residues, or fragments that don't reach bare C, can still shut the face, so that is no sign of stability either.", "rev-vdW-DF2": 100.0, "r²SCAN+rVV10": 25.0, "optB88-vdW": 100.0, "RPBE": 25.0}, {"member": "Co2(CO)8", "note": "With no Hubbard U, rev-vdW-DF2 forms CoO from its elements with a static energy of -1.58 eV, 32% less in size than r²SCAN+rVV10's -2.33, so it may miss an oxide. The precursor's carbon has no sink in the model's main runs, so any that stays shuts the face, and limits the growth by assumption. A lack of deposition by the precursor alone, or a window's upper end, is therefore no sign that it's stable. In the other limit, if its carbon can also become graphite with no barrier, which may be too easy, the precursor alone first goes on depositing at 50 °C in rev-vdW-DF2. Only bare C atoms and chains become graphite, so any other fragments can jam the face, and delay that by over 100 K.", "rev-vdW-DF2": 0.0, "r²SCAN+rVV10": 0.0, "optB88-vdW": 0.0, "RPBE": 0.0}, {"member": "CoCl2", "note": "With shared crowding, 25 K. At 250 °C rev-vdW-DF2 favours solid CoCl2 after CoCl2, by 0.04 eV an atom; and CoN (which is unstable to its elements at 300 °C, and so stands for an impure film) after NH3, by 0.04 eV an atom. The model keeps such atoms on top, for another dose to remove, so a real film may be less pure, or that solid. For this halide the functionals may err downhill. rev-vdW-DF2's enthalpy of 1/2 [CoCl2]2(g) → Co(s) + Cl2(g) at 25 °C is 0.99 eV, 40% under ωB97M-V's 1.66 (which uses the metal's measured sublimation), and optB88-vdW's is near it. So their growth, above all by the precursor alone, may be false or begin too cold. In rev-vdW-DF2 CoCl2's dose is over 10,000 times its vapour pressure at 50 to 225 °C, so it would probably just condense there. The model doesn't let it, so any growth there may be false.", "r²SCAN+rVV10": 50.0, "RPBE": 50.0}, {"member": "CoCp(CO)2", "note": "With shared crowding, 125 K. The precursor's own deposition leaves 0 K of rev-vdW-DF2's window if its carbon can also become graphite with no barrier. At 375 °C rev-vdW-DF2 favours solid C after CoCp(CO)2, by 1.16 eV an atom; and C after NH3, by 0.31 eV an atom. The model keeps such atoms on top, for another dose to remove, so a real film may be less pure, or that solid. With no Hubbard U, rev-vdW-DF2 forms CoO from its elements with a static energy of -1.58 eV, 32% less in size than r²SCAN+rVV10's -2.33, so it may miss an oxide. The precursor's carbon has no sink in the model's main runs, so any that stays shuts the face, and limits the growth by assumption. A lack of deposition by the precursor alone, or a window's upper end, is therefore no sign that it's stable. In the other limit, if its carbon can also become graphite with no barrier, which may be too easy, the precursor alone first goes on depositing at 225 °C in rev-vdW-DF2. Only bare C atoms and chains become graphite, so any other fragments can jam the face, and delay that by over 100 K. At 300 °C in optB88-vdW the cycles don't settle, but swing, and their mean is given. Such swings need the model's uniform layer, and may not be real. Near or below the simulated amounts of C*, DFT's layers rebuild the face or react, so their saturation is unsure, and a real face may go on reacting.", "rev-vdW-DF2": 100.0, "r²SCAN+rVV10": 200.0, "optB88-vdW": 100.0, "RPBE": 25.0}, {"member": "CoCp2", "note": "With shared crowding, 125 K. The precursor's own deposition leaves 0 K of rev-vdW-DF2's window if its carbon can also become graphite with no barrier. At 375 °C rev-vdW-DF2 favours solid C after CoCp2, by 1.12 eV an atom; and C after NH3, by 0.12 eV an atom. The model keeps such atoms on top, for another dose to remove, so a real film may be less pure, or that solid. The precursor's carbon has no sink in the model's main runs, so any that stays shuts the face, and limits the growth by assumption. A lack of deposition by the precursor alone, or a window's upper end, is therefore no sign that it's stable. In the other limit, if its carbon can also become graphite with no barrier, which may be too easy, the precursor alone first goes on depositing at 200 °C in rev-vdW-DF2. Only bare C atoms and chains become graphite, so any other fragments can jam the face, and delay that by over 100 K. Near or below the simulated amounts of C*, DFT's layers rebuild the face or react, so their saturation is unsure, and a real face may go on reacting.", "rev-vdW-DF2": 100.0, "r²SCAN+rVV10": 200.0, "optB88-vdW": 75.0, "RPBE": 0.0}, {"member": "CoH(PF3)4", "note": "With shared crowding, 25 K. Growth counts as self-limited at 500 to 575 °C in rev-vdW-DF2, though it's unlimited at a lower temperature. Only thresholds tell the two apart, so it may still rise in step with the dose. At 50 °C in optB88-vdW, where no growth is given, Co starts to deposit within 200 more cycles, though perhaps not as the pure film. A functional was run so long at one temperature at most, so growth may start late at others too.", "rev-vdW-DF2": 0.0, "r²SCAN+rVV10": 0.0, "optB88-vdW": 0.0, "RPBE": 0.0}]}]}